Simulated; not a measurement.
{"property": "how strain changes a point defect's energies", "host": "rock-salt MgO", "formula": "MgO", "defect": "Na on a site of Mg paired with Sc on a site of Mg", "symbol": "Na_Mg–Sc_Mg", "method": "Plane-wave PAW DFT, in a supercell of 160 sites with one k-point away from Γ, Gaussian smearing of 0.01 eV and no symmetry, at 0 K and without vibrations, dispersion or spin–orbit coupling. Each charge starts from its own lowest site, structure and spin, which a search of many sites, rebonded shapes and random moves had found in r²SCAN and HSE06, without strain and with an older build. HSE06 relaxed the atoms to 0.005 eV/Å without strain, and to 0.01 at each strain of the series. DD-r²SCAN and r²SCAN each moved the atoms again, without strain. Each method has its own lattice and elastic constants, and its cutoff's middle is 510 eV in HSE06, 570 eV in DD-r²SCAN and 570 eV in r²SCAN. DD-r²SCAN is a dielectric-dependent global hybrid on r²SCAN, whose 33.3% of exact exchange is the inverse of r²SCAN's optical permittivity. G₀W₀ gives only the slope of the host's gap, on r²SCAN's orbitals and lattice and among 6×6×6 k-points. Each relaxed cell was searched for lower electronic states. A strained one starts from the unstrained structure and magnetic order, so another form may come lower under strain. Dipoles come from the stress less the perfect supercell's, averaged over the defect's own symmetry.", "known_error": "Against measurements, and as a share of their mean size, HSE06 missed the volumes of 12 dopants in Si, Ge, GaAs and diamond by 20% on average, the pressure shifts of 16 levels in Si, Ge, GaAs and InP by 19%, and the traceless dipoles of 6 defects in Si and diamond by 26%, with every clear sign right. Most of those levels' shifts are largely the band's own. No other host was checked, and so no oxide or nitride.", "definitions": "Strain and stress are positive in tension. The conventional cell's a lies along x and its b in the plane of x and y, and tensors are listed as xx, yy, zz, yz, xz and xy. The elastic dipole is minus the formation energy's slope in the strain, with the atoms' chemical potentials fixed. The relaxation volume is that energy's slope in the pressure, where 1 Å³ is 6.24 meV/GPa. It's the crystal's change of volume at a fixed number of sites. An atom's listed neighbours are only its nearest, and may leave out bonds that are over about a tenth longer. Under biaxial strain the crystal is a film on the named plane with a free face, and under uniaxial stress a bar along the named direction with free sides, both by linear elasticity. Slopes are for the printed orientation under each equivalent plane or direction. The series takes at each sign the one that lowers the energy most, as if the defect could turn.", "notes": [], "host_crystal": {"space_group": "Fm-3m", "a_b_c_Å": {"HSE06": [4.202, 4.202, 4.202], "DD-r²SCAN": [4.166, 4.166, 4.166], "r²SCAN": [4.204, 4.204, 4.204]}, "volume_per_atom_Å3": {"HSE06": 9.27, "DD-r²SCAN": 9.04, "r²SCAN": 9.29}, "bulk_modulus_GPa": {"HSE06": 167, "DD-r²SCAN": 181, "r²SCAN": 167}, "elastic_constants_in_HSE06_GPa": {"C11": 306, "C12": 97, "C44": 155}, "band_gap_eV": {"HSE06": 6.55, "DD-r²SCAN": 8.94, "r²SCAN": 5.69}, "gap_under_pressure_meV_per_GPa": {"HSE06": 64.5, "DD-r²SCAN": 64.7, "r²SCAN": 61.2, "G₀W₀": 73.0}}, "states": [{"charge": 0, "net_spin_μB": 0, "structure_in_HSE06": {"point_group_within_0.1_Å": "mm2", "in_words": "One Sc has 6 O at 2.07 to 2.12 Å and 1 Na at 2.98 Å, and lies on a site of Mg, which in the perfect crystal has 6 neighbours at a mean 2.10 Å. One Na has 6 O at 2.19 to 2.24 Å, 11 Mg at 2.91 to 3.00 Å and 1 Sc at 2.98 Å, and lies on a site of Mg, which in the perfect crystal has 6 neighbours at a mean 2.10 Å.", "nearest_atoms_Å": ["Na -1.05 0.00 -1.05", "Sc 1.05 0.00 1.05", "O -1.01 0.00 1.19", "O 1.19 0.00 -1.01", "O 1.08 2.10 1.08", "O 1.08 -2.10 1.08", "O 3.18 0.00 1.09", "O 1.09 0.00 3.18", "O -1.02 0.00 -3.24", "O -3.24 0.00 -1.02", "O -1.02 -2.21 -1.02", "O -1.02 2.21 -1.02", "Mg -3.11 0.00 -3.11", "Mg -3.12 2.08 -1.03", "Mg -3.12 -2.08 -1.03", "Mg -1.03 -2.08 -3.12", "Mg -1.03 2.08 -3.12", "Mg -3.14 0.00 1.05", "Mg 1.05 0.00 -3.13", "Mg -1.06 2.13 1.06"]}, "Bader_charges_and_volumes_in_HSE06": "Sc +2.09 e and 7.8 Å³; Na +0.83 e and 6.2 Å³; the perfect host's Mg +1.74 e and 4.5 Å³; the perfect host's O -1.74 e and 14.1 Å³", "elastic_dipole_eV": {"HSE06": [8.5, 9.1, 8.5, 0.0, 0.1, 0.0], "DD-r²SCAN": [9.3, 9.9, 9.3, 0.0, 0.0, 0.0], "r²SCAN": [8.4, 9.1, 8.4, 0.0, 0.1, 0.0]}, "relaxation_volume_Å3": {"HSE06": 8.4, "DD-r²SCAN": 8.4, "r²SCAN": 8.3}, "slopes_of_the_formation_energy": {"meV_per_%_of_biaxial_strain": {"(0 0 1), (1 0 0)": {"HSE06": -122, "DD-r²SCAN": -136, "r²SCAN": -123}, "(0 1 0)": {"HSE06": -112, "DD-r²SCAN": -126, "r²SCAN": -113}}, "meV_per_%_of_strain_under_uniaxial_stress": {"[1 1 0], [1 -1 0], [0 1 1], [0 1 -1]": {"HSE06": -58, "DD-r²SCAN": -64, "r²SCAN": -58}, "[1 0 -1]": {"HSE06": -53, "DD-r²SCAN": -59, "r²SCAN": -53}, "[1 0 1]": {"HSE06": -54, "DD-r²SCAN": -59, "r²SCAN": -54}}}}], "agreement_of_the_methods": "Each of the defect's volumes and slopes has 3 methods. Of the 6 that aren't close to zero, they agree on every sign, and their range is a median 9% of the largest size.", "series_in_HSE06": {"hydrostatic_pressure": {"volume_change_%": [-1.5, 0.0, 1.5], "pressure_GPa": [2.59, 0.0, -2.42], "band_gap_eV": [6.718, 6.554, 6.395], "charge_0": {"change_in_formation_energy_meV": [133, 0, -129], "mean_distance_from_Sc_to_its_6_nearest_O_Å": [2.088, 2.096, 2.104], "mean_distance_from_Na_to_its_6_nearest_O_Å": [2.202, 2.215, 2.228]}}, "biaxial_strain_on_(0 0 1)_unless_another_is_named": {"strain_%": [-2.0, -1.0, 0.0, 1.0, 2.0], "stress_GPa": [-7.76, -3.63, 0.0, 3.2, 6.02], "volume_change_per_unit_strain": 1.36, "band_gap_eV": [6.792, 6.671, 6.554, 6.392, 6.232], "charge_0": {"plane": ["(0 1 0)", "(0 1 0)", null, "(0 0 1)", "(0 0 1)"], "change_in_formation_energy_meV": [247, 118, 0, -116, -222], "mean_distance_from_Sc_to_its_6_nearest_O_Å": [2.082, 2.089, 2.096, 2.103, 2.11], "mean_distance_from_Na_to_its_6_nearest_O_Å": [2.192, 2.203, 2.215, 2.227, 2.239]}}, "uniaxial_stress_along_[1 1 0]_unless_another_is_named": {"strain_%": [-1.0, 0.0, 1.0], "stress_GPa": [-3.36, 0.0, 3.15], "volume_change_per_unit_strain": 0.65, "band_gap_eV": [6.59, 6.554, 6.438], "charge_0": {"direction": ["[1 0 -1]", null, "[1 1 0]"], "change_in_formation_energy_meV": [54, 0, -57], "mean_distance_from_Sc_to_its_6_nearest_O_Å": [2.092, 2.096, 2.099], "mean_distance_from_Na_to_its_6_nearest_O_Å": [2.21, 2.215, 2.221]}}}, "run_times": ["HSE06 relaxation and search for lower states of the perfect supercell, in the DFT code (160 atoms): 27 s on one H100.", "HSE06 relaxation and search for lower states, in the DFT code (160 atoms): 28 s on one H100.", "HSE06 relaxations and searches for lower states under strain of the perfect supercell, in the DFT code (160 atoms): 40 s on one H100.", "HSE06 relaxations and searches for lower states under strain of the perfect supercell, in the DFT code, 4 runs (160 atoms): 38 to 82 s each on one H200.", "HSE06 relaxations and searches for lower states under strain, in the DFT code (160 atoms): 184 s on one H100.", "DD-r²SCAN relaxation and search for lower states of the perfect supercell, in the DFT code (160 atoms): 33 s on one H200.", "DD-r²SCAN relaxation and search for lower states, in the DFT code (160 atoms): 40 s on one H100.", "r²SCAN relaxation and search for lower states of the perfect supercell, in the DFT code (160 atoms): 104 s on 8 vCPUs (AMD EPYC).", "r²SCAN relaxation and search for lower states, in the DFT code (160 atoms): 187 s on 8 vCPUs (AMD EPYC 9755)."]}